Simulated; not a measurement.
{"series": "Competing phases: a (111) superlattice of perovskite SrTiO₃ and another oxide, with 1 and 3 planes of cations in turn, stress-free", "what_changes": "that oxide", "about": "These values are gathered from the members' own records, and the series may have further members that aren't given here. A pair of members is compared in the methods that have both. The methods disagree on it if two put it in opposite orders, each by more than any stated margin, and it's otherwise too close to tell if one is within that margin. Signs are counted likewise. A percentage is null where the mean size is within the margin. Agreement between methods doesn't show that they're right.", "quantities": [{"quantity": "its energy over the compounds into which it could split, in meV per formula unit", "methods_and_checks": ["DFT in VASP at 0 K, in small ordered cells, from structures that the learned potential PET-MAD proposed. Each functional has its own relaxations, but for HSE06, which is on the r²SCAN+rVV10 structures. For such cells it has no check against measurements."], "members": [{"member": "BaTiO₃", "r²SCAN+rVV10": 25.9, "PBEsol": 20.1, "LDA": 21.7, "HSE06": 26.6}, {"member": "CaTiO₃", "r²SCAN+rVV10": 51.7, "PBEsol": 45.0, "LDA": 48.9, "HSE06": 51.9}, {"member": "SrHfO₃", "r²SCAN+rVV10": 54.0, "PBEsol": 53.8, "LDA": 56.9, "HSE06": 54.3}, {"member": "SrZrO₃", "r²SCAN+rVV10": 61.3, "PBEsol": 56.6, "LDA": 61.1, "HSE06": 59.2}], "agreement": {"margin": 1.5, "all methods": {"on_each_member's_sign": {"agree": 4, "disagree": 0}, "on_each_pair's_order": {"agree": 6, "disagree": 0}}, "PBEsol against r²SCAN+rVV10": {"on_each_member's_sign": {"agree": 4, "disagree": 0}, "on_each_pair's_order": {"agree": 6, "disagree": 0}, "mean_difference": -4.35, "mean_absolute_difference_as_percent_of_the_mean_size": 9.0, "mean_absolute_difference_in_changes_between_members_as_percent_of_their_mean_size": 19.0}, "LDA against r²SCAN+rVV10": {"on_each_member's_sign": {"agree": 4, "disagree": 0}, "on_each_pair's_order": {"agree": 6, "disagree": 0}, "mean_difference": -1.08, "mean_absolute_difference_as_percent_of_the_mean_size": 5.2, "mean_absolute_difference_in_changes_between_members_as_percent_of_their_mean_size": 22.0}, "HSE06 against r²SCAN+rVV10": {"on_each_member's_sign": {"agree": 4, "disagree": 0}, "on_each_pair's_order": {"agree": 6, "disagree": 0}, "mean_difference": -0.225, "mean_absolute_difference_as_percent_of_the_mean_size": 1.7, "mean_absolute_difference_in_changes_between_members_as_percent_of_their_mean_size": 7.8}}}]}